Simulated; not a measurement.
{"reaction": "Mo(N(CH3)2)4 + CH3 → Mo(CH3NCH2)(N(CH3)2)3 + CH4", "what": "Abstraction in the gas: CH3 takes H from C.", "about": "One reaction of two uncharged molecules in the gas. The first is a precursor for atomic layer or chemical vapour deposition, a fragment of one or the product of its earlier exchanges, and the other a co-reactant, etchant, by-product or radical that it may meet. Such reactions run where doses overlap, and are only analogues of those on a surface. The reaction was listed by rule, so the same pair may react faster in another way, and its molecules may never have been made. Each is taken as a monomer, though some, such as BH3 and many of Al's, dimerise. Formulas show which atoms are joined, and no multiple bonds.", "method": {"program": "PySCF 2.15.1, in Gaussian basis sets with density fitting. Elements beyond Kr have scalar-relativistic core potentials, and lighter ones no relativity.", "search": "The learned potential OrbMol-v2 searched each molecule's shapes, conformers and spins. It sought the path from random guesses with the bonds half made, and by drawing the free molecules together, and followed each saddle down on both sides. Isomers of one complex are taken to interconvert freely.", "structures": "The lowest few forms of each molecule and the lowest path's saddles were relaxed in ωB97X-D3(BJ), in def2-TZVP with def2-SVP on C and H. So were that path's intermediates, and the reactants' complex and the deepest one where the potential binds them by over 34 kJ/mol, in one whole spin. That functional also gave the harmonic vibrations (by finite differences), the dipoles, the Mayer bond orders and the Hirshfeld charges, whose free atoms are spherical, spin-restricted Hartree–Fock ones.", "energies": "Single points on those structures in def2-TZVPD, with no counterpoise correction. ωB97M-V is the main method, and each molecule has the spin that is lowest in it. Open shells are unrestricted, and so is a singlet saddle, pair's complex or molecule with a partly filled d shell, where ωB97X-D3(BJ) finds that lower. Those states were tested for stability only in that functional, from which the others start. The d⁰ molecules of Cr, Ru and Os were tested too, unless a doubt says otherwise, but are taken as open shells only where all four functionals prefer that by 8 kJ/mol or more, since exact exchange favours it. Other singlet molecules are restricted and untested. r²SCAN has no exact exchange, and usually puts barriers too low. Spin–orbit coupling is left out, but for the levels of free O, OH and halogen atoms, which are from separate first-order PBE0 runs in our DFT code.", "thermal_terms": "Ideal gases at 1 bar, of rigid rotors with unscaled harmonic vibrations, each in one conformer. The entropy of modes under about 100 cm⁻¹ is damped by Grimme's formula. All the methods share these terms.", "rates": "Transition-state theory from the free reactants over each saddle, with Eckart's tunnelling. That is in series with their meeting, as hard spheres 5 Å across, and with the products' parting, by detailed balance with such a meeting (or for a single product, with its falling apart at kT/h). They're forward rates, in the limit of high pressure, with any complex in a steady state. An error of 10 kJ/mol changes one eightfold at 300 °C. The shared entropies' error can be tenfold too, and isn't in the spread."}, "known_errors": ["Against measurements on small molecules, ωB97M-V missed three of our five marks. Its reaction enthalpies are off by 7 kJ/mol on average (8%) in 27 cases with no transition metal, which passed, and by 20 (24%) in 14 with one, which missed. Its 16 rates of abstraction are off threefold on average, which passed. Its 12 other rates are off twentyfold, and their changes between like cases by 106%, which missed. The worst are its only two of transition metals: Ti(NMe2)4 with NH3 is ten million times too slow, for no known reason, and Fe(CO)4 with H2, which changes spin, 20,000 times too fast. Its 20 activation energies are off by 7 kJ/mol (42%), which missed. In that order CCSD(T), which lacks that Ti case, is off by 6%, 16%, elevenfold, eightfold and 21%. Four more cases have no calculated rate. Nearly all the rates are of silanes and germanes, and none is of Mo, W, Ru, Rh or Ir, nor of an exchange between centres, a silylation, an addition to an oxo or a transfer of O.", "In 47 random cases with a rate, most of them small, a separate search from other random starts gave one over ten times higher in 1 (2%), by 300,000 times, and over ten times lower in 2.", "DFT refines only the potential's lowest saddle for a stage, unless that fails. "], "molecules": {"Mo(N(CH3)2)4": {"spin": "singlet", "reacting_bonds": ["C–H 1.10 Å, order 0.95"], "charges_e": ["Mo +0.64", "C -0.08"], "dipole_D": 0.0, "symmetry_number": 4}, "CH3": {"spin": "doublet", "dipole_D": 0.0, "symmetry_number": 6}, "Mo(CH3NCH2)(N(CH3)2)3": {"spin": "doublet", "charges_e": ["Mo +0.73"], "dipole_D": 1.3, "symmetry_number": 1}, "CH4": {"spin": "singlet", "reacting_bonds": ["C–H 1.10 Å, order 1.00"], "dipole_D": 0.0, "symmetry_number": 12}}, "reaction_enthalpy_at_298_K_kJ_mol": {"ωB97M-V": -138.4, "PW6B95-D3(BJ)": -151.6, "PBE0-D3(BJ)": -145.0, "r²SCAN-D4": -152.6, "range": "14.2 kJ/mol, 10% of their mean size", "signs": "agree"}, "of_which_zero_point_kJ_mol": 10.7, "reaction_entropy_at_298_K_J_mol_K": -1.3, "ωB97M-V_reaction_free_energy_at_1_bar_kJ_mol": {"100 °C": -138.2, "200 °C": -138.4, "300 °C": -138.5, "400 °C": -138.6}, "paths": [{"whole_spin": "doublet", "tries": 224, "path": "The lowest found. A lower one may exist.", "stages": [{"saddle_between": "the reactants' complex and the products' complex, by descents on the potential, whose saddle is like this one", "imaginary_mode_cm-1": "1270i", "enthalpy_over_the_free_reactants_at_298_K_kJ_mol": {"ωB97M-V": 3.6, "PW6B95-D3(BJ)": -10.3, "PBE0-D3(BJ)": -12.9, "r²SCAN-D4": -32.0, "range": "35.6 kJ/mol, 242% of their mean size", "signs": "differ"}, "of_which_zero_point_kJ_mol": 14.2, "entropy_at_298_K_J_mol_K": -177.2, "parting": ["C–H 1.48 Å, order 0.37"], "forming": ["C–H 1.44 Å, order 0.39"], "other_bonds_between_the_two": ["Mo–C 2.34 Å, order 0.73"], "charge_on_the_first_reactants_atoms_e": 0.09, "spin_on_them": 1.0, "structure_Å": "Mo 0.00 0.00 0.00; C -2.01 -2.26 -0.41; H -2.42 -1.60 -1.20; H -2.05 -3.30 -0.79; H -2.70 -2.22 0.47; N -0.66 -1.88 -0.09; C 0.02 -2.89 0.69; H 0.08 -3.85 0.15; H 1.06 -2.58 0.91; H -0.48 -3.09 1.66; C 0.26 2.75 1.41; H -0.56 3.04 0.75; H 1.00 3.57 1.40; H -0.13 2.67 2.45; N 0.89 1.52 0.96; C 2.03 1.20 1.79; H 1.74 1.09 2.86; H 2.80 2.00 1.74; H 2.50 0.26 1.47; C -0.65 1.89 -2.27; H -0.41 2.80 -1.69; H -1.45 2.13 -2.99; H 0.25 1.60 -2.83; N -1.05 0.79 -1.42; C -1.96 0.97 -0.36; H -2.13 2.01 -0.04; H -2.90 0.41 -0.43; H -1.51 0.40 0.94; C 1.85 -1.61 -1.82; H 2.80 -2.12 -1.60; H 1.02 -2.31 -1.68; H 1.88 -1.32 -2.89; N 1.67 -0.44 -0.97; C 2.74 0.52 -1.25; H 3.73 0.11 -0.95; H 2.80 0.73 -2.34; H 2.56 1.46 -0.73; C -0.97 -0.22 2.12; H -1.80 -0.92 2.27; H -0.05 -0.72 2.48; H -1.12 0.66 2.77"}], "lowest_complexes_found": [{"what": "the reactants' complex", "enthalpy_over_the_free_reactants_at_298_K_kJ_mol": {"ωB97M-V": -99.6, "PW6B95-D3(BJ)": -111.7, "PBE0-D3(BJ)": -106.7, "r²SCAN-D4": -122.4, "range": "22.8 kJ/mol, 21% of their mean size", "signs": "agree"}, "entropy_at_298_K_J_mol_K": -154.9, "parting": ["C–H 1.10 Å, order 0.95"], "forming": ["C–H 2.55 Å, order 0.00"], "other_bonds_between_the_two": ["Mo–C 2.14 Å, order 1.16"], "charge_on_the_first_reactants_atoms_e": 0.18, "spin_on_them": 0.99}]}], "rates": {"°C": [100, 200, 300, 400], "log10_rate_constant_cm3_per_molecule_and_s": {"ωB97M-V": [-15.7, -15.4, -15.2, -15.0], "PW6B95-D3(BJ)": [-14.1, -14.1, -14.1, -14.0], "PBE0-D3(BJ)": [-13.7, -13.8, -13.8, -13.8], "r²SCAN-D4": [-11.1, -11.7, -12.1, -12.3], "range": [4.6, 3.7, 3.1, 2.7]}, "ωB97M-V_log10_chance_per_collision": [-6.4, -6.2, -6.0, -5.9], "ωB97M-V_limited_at_300_°C_by": "a saddle", "ωB97M-V_tunnelling_factor_at_the_highest_saddle": [2.4, 1.7, 1.5, 1.3]}, "doubts": ["Some of these results are doubtful; see the notes after them."], "notes_on_the_results": {"doubts": ["Its highest saddle lies below the free reactants in electronic energy, where transition-state theory overstates the rate. No barrier was sought on the way into the complex before it."]}, "run_times": ["search over shapes, conformers and spins, with the learned potential OrbMol-v2, 2 runs (36 to 37 atoms): 236 to 280 s each on 16 vCPUs (AMD EPYC).", "ωB97X-D3(BJ) relaxations and vibrations, and single points in four functionals, in PySCF, 2 runs (36 to 37 atoms): 9,004 to 10,906 s each on 16 vCPUs (AMD EPYC).", "search over shapes, conformers and spins, with the learned potential OrbMol-v2, 2 runs (4 to 5 atoms): 9 to 13 s each on 4 vCPUs (AMD EPYC, Intel Xeon).", "ωB97X-D3(BJ) relaxations and vibrations, and single points in four functionals, in PySCF, 2 runs (4 to 5 atoms): 15 to 17 s each on 4 vCPUs (AMD EPYC).", "search for a reaction's path, with the learned potential OrbMol-v2, 2 runs (41 atoms): 3,281 to 3,343 s each on 16 vCPUs (AMD EPYC).", "ωB97X-D3(BJ) saddle search and vibrations, and single points in four functionals, in PySCF (41 atoms): 10,098 s on 32 vCPUs (AMD EPYC).", "ωB97X-D3(BJ) relaxation of a complex, its vibrations, and single points in four functionals, in PySCF (41 atoms): 6,439 s on 32 vCPUs (AMD EPYC)."]}